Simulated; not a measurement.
{"formula": "Fr4O5Te", "space_group": "I4", "property": "orbital make-up of the electronic states", "method": {"name": "r²SCAN+rVV10, with Löwdin's projections of the states", "program": "our DFT code", "known_error": "In our tests on 61 crystals, our DFT code and VASP agreed within 0.05 eV on a centre and 1 point on a share nine times in ten, but another choice of orbitals often changes a share by 10 to 60% of itself, and typically moves a centre by 0.1 eV, or by 0.3 for an early metal's d and 0.7 for a metal's p."}, "notes": ["Our DFT code projects the states on free atoms' orbitals, made orthogonal by Löwdin's method, and our own script averages over energy, so counts and shares are approximate.", "A shell's centre is the mean energy of the middle 80% of its filled states, over all its element's atoms, and its marks are the means around their 10% and 90% points. Its count includes its share of the bonds, so a formally empty shell has one too.", "What a shell has below the lowest energy that is counted, as in the 2s bands of N, O and F, is left out, so its count can be short.", "Energies are from the valence-band top, and states are counted down to −12 eV, or −17 for Te 5s. A shell may have gaps between its marks, so its centre is a mean and needn't be a level. Weight in a distant band can pull a mark far out, and the centre too.", "The shares of the highest filled and the lowest empty state are means over any states that are degenerate with them. Those within 0.3 eV can differ, since a flatter band nearby can outweigh that state.", "These states are calculated without spin–orbit coupling, which would split Te 5p.", "The remaining notes are on the crystal's structure and ground state.", "Nearly all the compounds of Fr from which the hull is built are copies of like elements' compounds, so a missing competing phase is likelier than usual.", "The gap in r²SCAN+rVV10 is typically 20 to 30% too narrow, by our tests."], "caution": "Some of these results are doubtful; see the notes after them.", "structure": {"cell": {"a": 8.985, "c": 6.07}, "sites": [["Fr", "8c", 0.0965, 0.301, 0], ["O", "2a", 0, 0, 0.1582], ["O", "8c", 0.0725, 0.1967, 0.5242], ["Te", "2a", 0, 0, 0.4648]], "relaxed_in": "r²SCAN+rVV10", "starting_structure": "a guess, made by putting other elements into another crystal's structure, with its cell estimated from like compounds, by learned potentials and a fit to DFT's volumes"}, "values": {"filled_shells": {"O 2p": {"electrons_per_atom": 5.2, "centre_eV": -1.76, "lower_mark_eV": -5.1, "upper_mark_eV": -0.5}, "Te 5s": {"electrons_per_atom": 0.7, "centre_eV": -8.84, "lower_mark_eV": -8.9, "upper_mark_eV": -7.7}, "Te 5p": {"electrons_per_atom": 1.4, "centre_eV": -4.36, "lower_mark_eV": -5.1, "upper_mark_eV": -4.1}}, "shares_within_0.3_eV_of_the_valence_band_top_percent": {"O 2p": 97, "the rest": 3}, "shares_within_0.3_eV_of_the_conduction_band_bottom_percent": {"O 2p": 23, "Te 5s": 7, "Te 5p": 3, "the rest": 68}, "shares_of_the_highest_filled_state_percent": {"O 2p": 97, "the rest": 3}, "shares_of_the_lowest_empty_state_percent": {"O 2p": 19, "Te 5s": 6, "Te 5p": 2, "the rest": 73}}, "ground_state": {"method": "r²SCAN+rVV10", "program": "our DFT code", "energy_above_hull_meV_per_atom": 0, "magnetic_order": "none"}, "notes_on_the_results": {"notes": ["The rest of the states lies in shells that aren't named, such as most elements' outer s, or in no orbital, as between the atoms. At the conduction-band bottom it is so large that the named shells are a poor description. Most metals' empty p shells aren't projected on, so their neighbours' counts and shares take in part of that weight."]}, "run_times": {"this_property": ["Our DFT code, r²SCAN+rVV10 single point with density of states (10 atoms, 5×5×5 k-mesh, 11×11×11 k-mesh for the density of states): 80 s on 16 vCPUs (Intel Xeon)."]}}